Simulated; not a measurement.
{"material": "amorphous Si₅₃Al₃₂Sc₁₅ oxynitride with 20% N", "family": "silicate, aluminate and oxynitride glasses", "design": {"Al": 32, "Mg": 0, "Sr": 0, "La": 0, "Y": 0, "Sc": 15, "Ta": 0, "Ti": 0, "nitrogen": 20}, "nominal_atomic_percent": {"Si": 20.35, "Al": 12.29, "Sc": 5.76, "O": 49.28, "N": 12.32}, "method": "One small cell of this glass, which a learned potential quenched from the melt. r²SCAN in the DFT code relaxed the atoms without spin, in a cell whose volume the potential had set, and HSE06 was run on the result. A gap lies between a cell's highest filled and lowest empty levels at Γ, so tail and defect states count. The formation energy is from the elements' crystals and O₂ and N₂ molecules, with no correction. The quench is many orders of magnitude faster than any real melt's, and the glass has no hydrogen or pores, so a deposited film may be denser or lighter. This composition may crystallise, unmix or lose nitrogen when it is really melted.", "check_against_measurements": "None of these values has been checked against measurements.", "atoms_in_the_cell": {"Al": 9, "N": 10, "O": 38, "Sc": 5, "Si": 16}, "shows_crystalline_order": false, "formation_energy_ev_per_atom": -2.644, "r2scan_gap_ev": 3.822, "hse06_gap_ev": 5.025, "relaxation": {"converged": true, "steps": 8, "energy_change_ev": -0.127, "largest_force_left_ev_per_angstrom": 0.027}, "structure_from_the_learned_potential": {"cubic_cell_side_angstrom": 9.947, "positions_angstrom": {"Al": [[5.519, 4.01, 1.141], [0.466, 8.583, 0.529], [1.93, 6.611, 5.691], [7.973, 2.994, 8.965], [9.616, 6.112, 0.127], [4.12, 1.663, 3.906], [6.771, 0.756, 1.001], [1.014, 1.247, 8.894], [7.958, 7.635, 2.284]], "N": [[2.578, 0.954, 9.939], [7.624, 3.686, 7.228], [5.789, 1.226, 3.366], [9.87, 9.734, 9.157], [1.365, 6.915, 9.931], [5.2, 8.467, 6.283], [3.651, 8.326, 9.049], [5.388, 5.982, 4.753], [6.254, 1.254, 6.47], [3.591, 1.09, 5.599]], "O": [[7.839, 2.517, 4.673], [2.825, 5.096, 5.85], [6.689, 6.413, 2.261], [8.073, 6.43, 6.342], [5.156, 8.525, 3.561], [1.836, 7.575, 7.211], [8.762, 1.315, 7.068], [8.929, 7.578, 0.856], [4.292, 0.606, 8.015], [8.699, 7.555, 3.833], [7.284, 9.423, 4.88], [3.526, 5.913, 8.334], [7.731, 2.044, 1.93], [4.395, 5.379, 0.931], [0.409, 6.113, 5.206], [1.547, 2.939, 5.113], [1.972, 3.285, 1.155], [2.132, 5.064, 3.356], [4.473, 3.22, 7.225], [3.149, 7.694, 5.018], [7.529, 9.06, 7.626], [3.95, 3.364, 4.13], [0.045, 4.99, 1.387], [7.259, 9.311, 2.171], [7.996, 5.125, 4.174], [4.514, 2.592, 1.193], [5.242, 0.039, 0.509], [2.862, 1.177, 2.675], [6.189, 5.877, 8.033], [0.307, 1.652, 2.642], [6.234, 3.927, 2.898], [1.091, 9.129, 2.084], [8.769, 5.511, 8.727], [6.885, 3.807, 0.11], [9.744, 2.602, 9.381], [1.312, 0.301, 4.633], [7.511, 1.167, 9.343], [1.573, 1.103, 7.204]], "Sc": [[9.743, 3.033, 1.423], [3.286, 9.099, 6.752], [2.191, 5.282, 1.437], [4.7, 5.083, 6.735], [5.046, 6.68, 9.506]], "Si": [[3.939, 9.935, 9.516], [7.635, 2.271, 6.289], [6.509, 5.469, 3.589], [6.966, 2.449, 3.312], [2.469, 7.147, 8.68], [8.49, 0.229, 8.325], [8.829, 6.356, 4.885], [2.589, 4.105, 4.548], [1.297, 0.472, 2.994], [7.702, 5.384, 7.529], [4.671, 1.692, 6.843], [4.807, 7.579, 4.868], [6.365, 9.601, 3.555], [3.009, 2.059, 1.176], [6.559, 9.462, 6.362], [1.887, 1.452, 5.674]]}}, "structure_relaxed_by_dft": {"cubic_cell_side_angstrom": 9.947, "positions_angstrom": {"Al": [[5.5, 4.017, 1.138], [0.475, 8.597, 0.527], [1.937, 6.614, 5.655], [7.953, 2.993, 8.991], [9.623, 6.127, 0.113], [4.12, 1.648, 3.921], [6.751, 0.777, 1.021], [0.992, 1.287, 8.904], [7.982, 7.638, 2.292]], "N": [[2.568, 0.962, 0.001], [7.613, 3.677, 7.248], [5.787, 1.218, 3.357], [9.88, 9.745, 9.145], [1.357, 6.937, 9.907], [5.219, 8.44, 6.255], [3.64, 8.331, 9.03], [5.422, 5.979, 4.756], [6.235, 1.243, 6.477], [3.569, 1.068, 5.6]], "O": [[7.813, 2.522, 4.687], [2.83, 5.098, 5.852], [6.718, 6.412, 2.256], [8.096, 6.405, 6.338], [5.19, 8.506, 3.541], [1.866, 7.559, 7.176], [8.742, 1.308, 7.072], [8.931, 7.594, 0.848], [4.268, 0.602, 8.005], [8.708, 7.55, 3.844], [7.289, 9.42, 4.892], [3.524, 5.915, 8.34], [7.736, 2.064, 1.94], [4.38, 5.385, 0.922], [0.427, 6.067, 5.174], [1.566, 2.937, 5.05], [1.961, 3.293, 1.174], [2.206, 5.084, 3.355], [4.485, 3.21, 7.24], [3.165, 7.69, 4.982], [7.515, 9.047, 7.639], [3.991, 3.353, 4.191], [0.075, 5.029, 1.395], [7.275, 9.321, 2.18], [8.021, 5.117, 4.152], [4.5, 2.598, 1.219], [5.231, 0.051, 0.503], [2.847, 1.183, 2.697], [6.172, 5.875, 8.001], [0.294, 1.602, 2.58], [6.228, 3.931, 2.898], [1.116, 9.091, 2.102], [8.729, 5.512, 8.751], [6.872, 3.813, 0.128], [9.723, 2.634, 9.424], [1.269, 0.313, 4.646], [7.5, 1.161, 9.351], [1.533, 1.233, 7.221]], "Sc": [[9.752, 3.069, 1.449], [3.355, 9.053, 6.739], [2.183, 5.279, 1.45], [4.689, 5.052, 6.734], [5.029, 6.655, 9.468]], "Si": [[3.925, 9.94, 9.505], [7.614, 2.273, 6.308], [6.529, 5.472, 3.586], [6.957, 2.452, 3.316], [2.453, 7.157, 8.659], [8.485, 0.222, 8.327], [8.846, 6.333, 4.884], [2.62, 4.106, 4.553], [1.276, 0.45, 3.009], [7.696, 5.379, 7.527], [4.65, 1.687, 6.837], [4.815, 7.558, 4.832], [6.384, 9.598, 3.562], [2.996, 2.055, 1.198], [6.559, 9.46, 6.368], [1.87, 1.465, 5.681]]}}, "run_times": ["a learned potential's quench at 7 K/ps in LAMMPS, 4 melts to a run, 4 runs (401 atoms): 3,861 to 4,899 s each on 4 vCPUs (AMD EPYC).", "a learned potential's quench of 6 small cells in LAMMPS (81 atoms): 202 s on 4 vCPUs (AMD EPYC).", "r²SCAN relaxation, 6 runs (78 to 81 atoms): 16 to 91 s each on 16 vCPUs (AMD EPYC, Intel Xeon).", "r²SCAN single point, 6 runs (78 to 81 atoms): 5 to 20 s each on 16 vCPUs (AMD EPYC, Intel Xeon).", "HSE06 single point, 6 runs (78 to 81 atoms): 11 to 37 s each on 16 vCPUs (AMD EPYC, Intel Xeon)."]}